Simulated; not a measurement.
{"formula": "Ra4SnI4", "space_group": "C2/m", "property": "orbital make-up of the electronic states", "method": {"name": "r²SCAN+rVV10, with Löwdin's projections of the states", "program": "our DFT code", "known_error": "In our tests on 61 crystals, our DFT code and VASP agreed within 0.05 eV on a centre and 1 point on a share nine times in ten, but another choice of orbitals often changes a share by 10 to 60% of itself, and typically moves a centre by 0.1 eV, or by 0.3 for an early metal's d and 0.7 for a metal's p."}, "notes": ["Our DFT code projects the states on free atoms' orbitals, made orthogonal by Löwdin's method, and our own script averages over energy, so counts and shares are approximate.", "A shell's centre is the mean energy of the middle 80% of its filled states, over all its element's atoms, and its marks are the means around their 10% and 90% points. Its count includes its share of the bonds, so a formally empty shell has one too.", "Energies are from the valence-band top, and states are counted down to −17 eV. A shell may have gaps between its marks, so its centre is a mean and needn't be a level. Weight in a distant band can pull a mark far out, and the centre too.", "The shares of the highest filled and the lowest empty state are means over any states that are degenerate with them. Those within 0.3 eV can differ, since a flatter band nearby can outweigh that state.", "The rest of the states lies in shells that aren't named, such as most elements' outer s, or in no orbital, as between the atoms. Most metals' empty p shells aren't projected on, so their neighbours' counts and shares take in part of that weight.", "The empty d shell of Ra is projected on for the shares, and not for the counts.", "The d shell of Ra is wide enough to take in part of the neighbours' states, so its weight in the filled states can be too high.", "These states are calculated without spin–orbit coupling, which would split I 5p and Sn 5p.", "The remaining notes are on the crystal's structure and ground state.", "Nearly all the compounds of Ra from which the hull is built are copies of like elements' compounds, so a missing competing phase is likelier than usual."], "caution": "The crystal's structure or ground state is in some doubt; see the notes after the results.", "values": {"filled_shells": {"Sn 5s": {"electrons_per_atom": 1.7, "centre_eV": -5.86, "lower_mark_eV": -6.4, "upper_mark_eV": -5.3}, "Sn 5p": {"electrons_per_atom": 4.5, "centre_eV": -0.44, "lower_mark_eV": -1.6, "upper_mark_eV": -0.1}, "I 5p": {"electrons_per_atom": 5.8, "centre_eV": -4.27, "lower_mark_eV": -4.9, "upper_mark_eV": -3.6}}, "shares_within_0.3_eV_of_the_valence_band_top_percent": {"Sn 5p": 57, "Ra 6d": 35, "I 5p": 1, "the rest": 6}, "shares_within_0.3_eV_of_the_conduction_band_bottom_percent": {"Ra 6d": 88, "I 5p": 2, "Sn 5p": 1, "the rest": 8}, "shares_of_the_highest_filled_state_percent": {"Sn 5p": 56, "Ra 6d": 41, "I 5p": 1, "the rest": 2}, "shares_of_the_lowest_empty_state_percent": {"Ra 6d": 90, "I 5p": 1, "the rest": 9}}, "structure": {"cell": {"a": 17.83, "b": 5.388, "c": 9.773, "beta": 108.66}, "sites": [["Ra", "4i", 0.1671, 0, 0.2927], ["Ra", "4i", 0.4193, 0, 0.1509], ["Sn", "2a", 0, 0, 0], ["I", "4i", 0.2336, 0, 0.8244], ["I", "4i", 0.3879, 0, 0.5183]], "relaxed_in": "r²SCAN+rVV10", "starting_structure": "a guess, made by putting other elements into another crystal's structure, with its cell estimated from like compounds, by learned potentials and a fit to DFT's volumes"}, "ground_state": {"method": "r²SCAN+rVV10", "program": "our DFT code", "energy_above_hull_meV_per_atom": 17, "magnetic_order": "none"}, "notes_on_the_results": {"notes": ["The remaining notes are on the crystal's structure and ground state.", "The crystal's relaxation moved far from the starting structure.", "At its size, the gap in r²SCAN+rVV10 is typically 20 to 40% too narrow, by our tests, and can be under half the real one."]}, "run_times": {"this_property": ["Our DFT code, r²SCAN+rVV10 single point with density of states, 2 runs (9 atoms, 144 k-points, 726-point k-mesh for the density of states): 87 s to 2.1 min each on 16 vCPUs (Intel Xeon).", "Of these, the runs added for the analysis of the shells (methods run: r²SCAN+rVV10) used 34 vCPU-minutes.", "Of these, the runs added for the analysis of the band edges (methods run: r²SCAN+rVV10) used 23 vCPU-minutes.", "A calculation may also rest on runs that weren't added for it."]}}